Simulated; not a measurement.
{"material": "I4₁/amd GdVO₄(100) on F-43m InSb(110)", "family": "junctions of semiconductors and insulators", "design": {"substrate": "InSb", "film": "GdVO4", "fit": 1}, "method": "One abrupt interface between two stoichiometric slabs in vacuum, at 0 K, with the film strained to the substrate. Indices are on the axes of each space group's standard setting. Each crystal was relaxed beforehand in r²SCAN+rVV10 in VASP. The learned potential PET-MAD ranked its faces and endings, and with D3 chose the arrangement, and but for magnetic metals and some other magnets set the film's thinning and inner displacements and each slab's far face, which DFT holds as they are. r²SCAN+rVV10 in our DFT code (PAW, 480 eV, dipole correction) relaxed up to 6 Å on each side of the interface, and the same atoms of each slab alone, for up to three pairs of endings. The values are those of the pair with the highest work of separation less the cost of its two cuts, which is the potential's less what the bare slabs gain in DFT. Band edges are those of the unstrained bulk crystals in HSE06, plus any spin–orbit shift from r²SCAN in VASP, lined up by the atoms' potentials in each slab's middle, and followed to the interface along any field there.", "check_against_measurements": {"summary": "The valence offsets were compared with published measurements on 103 pairs, whatever face was measured, and the conduction offsets on 40, many of them derived from measured gaps. They were 0.91 and 0.93 eV off (root mean square). Half of the valence offsets were within 0.38 eV, but 19 missed by over 1 eV, and the worst by 3.9 eV. Sorted afterwards, those with a face that is said to be made neutral by a partly filled plane, or with a warning of a field, did no better than predicting no change, and those with a gap of over 6 eV were about 1.2 eV off. The work and the dipole are unchecked. About a fifth of the library was added after this comparison: most of its magnets, ordered alloys and semimetals, every crystal of over 24 atoms, and those with Pr, Nd or a noble gas.", "properties": {"valence offset": {"bar": "missed, with a mean error in a change of 0.92 eV, against a bar of 0.35 and 1.76 for predicting no change", "least_change_taken_as_resolved": "0.95 eV"}, "conduction offset": {"bar": "missed, with a mean error in a change of 0.70 eV, against a bar of 0.35 and 1.42 for predicting no change", "least_change_taken_as_resolved": "0.95 eV"}}}, "known_limit": "Where our DFT code holds a lanthanide's 4f shell in the core, it uses pslibrary's PAW files with an added f projector. That projector was set by agreement with VASP, so a repeat in VASP isn't wholly independent. Our DFT code often warns that a k-mesh, which is shifted off Γ, lacks the crystal's symmetry. For 107 bulk crystals with that warning, the HSE06 gaps were within 0.1 eV of VASP's. Its effect on the slabs is untested.", "warnings": ["The 4f electrons of Gd are held in the core, as for a trivalent atom, by pslibrary's PAW files with an added f projector that was set by agreement with VASP.", "Nothing tests how far the two crystals would react in time, or whether this interface could be grown. Other faces, endings or oxygen contents can give very different values."], "caution": "Some of these results are doubtful; see the notes after them.", "substrate": {"formula": "InSb", "space_group": "F-43m", "lattice_lengths_A": [6.528, 6.528, 6.528], "face": "(110)", "cells_in_the_ending": 1, "outer_planes_before_relaxing": "InSb, InSb at 2.3 Å", "on_the_relaxed_bare_face": "each element's outermost atom lies at a depth of 0.0 Å for Sb and 0.8 Å for In", "hse06_gap_eV": 0.09, "r2scan_rvv10_gap_without_spin_orbit_coupling_eV": 0.09, "spin_orbit_coupling_included": true, "bare_ionisation_energy_eV": 4.59, "bare_electron_affinity_eV": 4.51}, "film": {"formula": "GdVO4", "space_group": "I4_1/amd", "lattice_lengths_A": [7.159, 7.159, 6.317], "face": "(100)", "cells_in_the_ending": 1, "outer_planes_before_relaxing": "O₂, Gd₂V₂O₄ at 1.3 Å, O₂ at 2.6 Å", "on_the_relaxed_bare_face": "each element's outermost atom lies at a depth of 0.0 Å for O, 1.2 Å for V and 1.3 Å for Gd", "note": "The lattice lengths are the unstrained crystal's, and the bare levels the strained film's.", "hse06_gap_eV": 4.46, "r2scan_rvv10_gap_without_spin_orbit_coupling_eV": 3.31, "spin_orbit_coupling_included": true, "bare_ionisation_energy_eV": 8.58, "bare_electron_affinity_eV": 4.12}, "fit": "2 cells of GdVO₄(100) on 3 of InSb(110), with [001] along [001], in 90.4 Å² and 204 atoms; the film is strained by +3.3% and −3.3% in the plane and −0.2% along its normal", "values": {"valence_offset_eV": -4.06, "conduction_offset_eV": 0.31, "work_of_separation_J_per_m2": 0.62, "shortest_distance_across_A": 2.28, "interface_dipole_eV": -0.07, "alignment": "straddling (type I), with the lower conduction edge in InSb and the higher valence edge in InSb"}, "standard_errors": {}, "definitions": {"valence_offset_eV": "The film's valence edge less the substrate's.", "conduction_offset_eV": "The film's conduction edge less the substrate's.", "work_of_separation_J_per_m2": "The energy to part the interface into two relaxed slabs, with the film still strained.", "shortest_distance_across_A": "The shortest distance between an atom of the substrate and one of the film.", "interface_dipole_eV": "How far joining raises the film's levels against the substrate's, from where a common vacuum level puts them."}, "search": ["the learned potential PET-MAD, with D3's dispersion, relaxed 32 placings, and has a work of separation of 0.66 J/m² for this one", "InSb ends, before relaxing and in one cell of its face, in InSb, InSb at 2.3 Å", "GdVO₄ ends, before relaxing and in one cell of its face, in O₂, Gd₂V₂O₄ at 1.3 Å, O₂ at 2.6 Å", "the potential has no spin, and was given Y in place of Gd"], "other_endings": [], "bonding": "shortest distance across 2.28 Å (O–In, the film's atom first); contacts within 1.17 times their covalent radii and 0.7 Å of both atoms' shortest: O–In 3.3 per nm² at 2.28–2.32 Å, Gd–Sb 3.3 per nm² at 3.30–3.32 Å", "structure": {"cell_A": [[0.0, 6.528, 0.0], [-13.847, 0.0, 0.0], [0.0, 0.0, 57.6]], "symbols": "In Sb In Sb In Sb In Sb In Sb In Sb In Sb In Sb In Sb In Sb In Sb In Sb In Sb In Sb In Sb In Sb In Sb In Sb In Sb In Sb In Sb In Sb In Sb In Sb In Sb In Sb In Sb In Sb In Sb In Sb O O Gd Gd V V O O O O O O O O Gd Gd V V O O O O O O O O Gd Gd V V O O O O O O O O Gd Gd V V O O O O O O O O Gd Gd V V O O O O O O O O Gd Gd V V O O O O O O O O Gd Gd V V O O O O O O O O Gd Gd V V O O O O O O O O Gd Gd V V O O O O O O O O Gd Gd V V O O O O O O O O Gd Gd V V O O O O O O O O Gd Gd V V O O O O O O", "substrate_atoms": 60, "positions_from_the_learned_potential_A": [[-6.93, 3.73, 8.07], [-9.23, 5.1, 7.26], [-9.22, 6.47, 9.76], [-6.92, 1.58, 9.85], [-6.92, 3.26, 12.13], [-9.23, 4.9, 12.13], [-9.23, 0.0, 14.43], [-6.92, 1.63, 14.43], [-6.92, 3.26, 16.74], [-9.23, 4.9, 16.74], [-9.23, 0.0, 19.05], [-6.92, 1.63, 19.05], [-6.92, 3.26, 21.36], [-9.23, 4.9, 21.36], [-9.23, 0.0, 23.66], [-6.92, 1.63, 23.66], [-6.95, 3.25, 25.99], [-9.25, 4.86, 25.94], [-9.15, 0.15, 28.1], [-6.88, 1.81, 28.34], [-2.31, 3.73, 8.07], [-4.62, 5.1, 7.26], [-4.61, 6.47, 9.76], [-2.3, 1.58, 9.85], [-2.31, 3.26, 12.13], [-4.62, 4.9, 12.13], [-4.62, 0.0, 14.43], [-2.31, 1.63, 14.43], [-2.31, 3.26, 16.74], [-4.62, 4.9, 16.74], [-4.62, 0.0, 19.05], [-2.31, 1.63, 19.05], [-2.31, 3.26, 21.36], [-4.62, 4.9, 21.36], [-4.62, 0.0, 23.66], [-2.31, 1.63, 23.66], [-2.31, 3.25, 25.99], [-4.62, 4.85, 25.9], [-4.63, 0.14, 28.05], [-2.36, 1.81, 28.34], [-11.54, 3.73, 8.07], [-13.85, 5.1, 7.26], [-13.84, 6.47, 9.76], [-11.53, 1.58, 9.85], [-11.54, 3.26, 12.13], [0.0, 4.9, 12.13], [0.0, 0.0, 14.43], [-11.54, 1.63, 14.43], [-11.54, 3.26, 16.74], [0.0, 4.9, 16.74], [0.0, 0.0, 19.05], [-11.54, 1.63, 19.05], [-11.54, 3.26, 21.36], [0.0, 4.9, 21.36], [0.0, 0.0, 23.66], [-11.54, 1.63, 23.66], [-11.55, 3.19, 26.04], [-13.84, 4.85, 25.94], [-0.1, 0.15, 28.09], [-11.55, 1.69, 28.39], [-8.09, 1.94, 50.34], [-11.54, 2.6, 50.34], [-11.55, 4.67, 49.02], [-8.08, 6.4, 49.02], [-8.08, 3.08, 49.16], [-11.54, 1.46, 49.15], [-9.36, 4.26, 49.22], [-10.26, 0.28, 49.22], [-6.8, 4.26, 49.24], [-5.9, 0.28, 49.23], [-11.55, 2.56, 47.79], [-8.07, 1.99, 47.79], [-11.55, 5.22, 46.87], [-8.08, 5.86, 46.87], [-8.08, 1.49, 45.58], [-11.55, 3.05, 45.58], [-11.54, 6.34, 45.57], [-8.09, 4.74, 45.57], [-5.91, 0.93, 45.55], [-6.8, 3.62, 45.55], [-10.26, 0.94, 45.57], [-9.37, 3.61, 45.57], [-8.11, 5.84, 44.27], [-4.59, 5.23, 44.27], [-8.06, 1.97, 43.33], [-11.57, 2.57, 43.33], [-11.55, 4.75, 42.01], [-8.08, 6.32, 42.01], [-8.08, 3.07, 42.01], [-11.55, 1.48, 42.01], [-9.38, 4.18, 42.01], [-10.25, 0.37, 42.01], [-6.81, 4.23, 42.02], [-5.9, 0.32, 42.02], [-11.58, 2.58, 40.7], [-8.05, 1.97, 40.7], [-11.53, 5.24, 39.75], [-8.11, 5.84, 39.75], [-8.09, 1.48, 38.44], [-11.54, 3.06, 38.44], [-11.54, 6.33, 38.44], [-8.09, 4.74, 38.44], [-5.92, 0.92, 38.44], [-6.79, 3.63, 38.44], [-10.27, 0.96, 38.44], [-9.36, 3.59, 38.44], [-8.11, 5.84, 37.13], [-4.59, 5.23, 37.13], [-8.06, 1.97, 36.18], [-11.57, 2.57, 36.18], [-11.55, 4.72, 34.93], [-8.09, 6.32, 34.91], [-8.07, 3.08, 34.89], [-11.55, 1.46, 34.89], [-9.36, 4.19, 34.87], [-10.26, 0.34, 34.89], [-6.8, 4.22, 34.88], [-5.91, 0.34, 34.86], [-11.54, 2.56, 33.59], [-8.06, 1.96, 33.58], [-11.54, 5.18, 32.72], [-8.09, 5.84, 32.61], [-8.11, 1.48, 31.44], [-11.55, 3.08, 31.43], [-11.54, 6.31, 31.42], [-8.12, 4.73, 31.3], [-5.9, 1.01, 31.44], [-6.77, 3.67, 31.28], [-10.25, 0.94, 31.4], [-9.35, 3.52, 31.35], [-8.28, 5.8, 29.98], [-4.62, 5.51, 29.95], [-1.17, 1.94, 50.34], [-4.62, 2.6, 50.34], [-4.62, 4.67, 49.02], [-1.16, 6.4, 49.02], [-1.16, 3.08, 49.16], [-4.62, 1.46, 49.15], [-2.44, 4.26, 49.22], [-3.34, 0.28, 49.22], [-13.73, 4.26, 49.24], [-12.83, 0.28, 49.23], [-4.63, 2.56, 47.79], [-1.15, 1.99, 47.79], [-4.63, 5.22, 46.87], [-1.16, 5.86, 46.87], [-1.16, 1.49, 45.58], [-4.62, 3.05, 45.58], [-4.62, 6.34, 45.57], [-1.16, 4.74, 45.57], [-12.83, 0.93, 45.55], [-13.72, 3.62, 45.55], [-3.34, 0.94, 45.57], [-2.45, 3.61, 45.57], [-1.19, 5.84, 44.27], [-11.52, 5.23, 44.27], [-1.14, 1.97, 43.33], [-4.64, 2.57, 43.33], [-4.63, 4.75, 42.01], [-1.16, 6.32, 42.01], [-1.16, 3.07, 42.01], [-4.63, 1.48, 42.01], [-2.46, 4.18, 42.01], [-3.32, 0.37, 42.01], [-13.74, 4.23, 42.02], [-12.82, 0.32, 42.02], [-4.65, 2.58, 40.7], [-1.13, 1.97, 40.7], [-4.6, 5.24, 39.75], [-1.18, 5.84, 39.75], [-1.17, 1.48, 38.44], [-4.62, 3.06, 38.44], [-4.62, 6.33, 38.44], [-1.16, 4.74, 38.44], [-12.84, 0.92, 38.44], [-13.71, 3.63, 38.44], [-3.35, 0.96, 38.44], [-2.43, 3.59, 38.44], [-1.19, 5.84, 37.13], [-11.52, 5.23, 37.13], [-1.14, 1.97, 36.18], [-4.64, 2.57, 36.18], [-4.62, 4.75, 34.92], [-1.16, 6.32, 34.91], [-1.17, 3.08, 34.89], [-4.63, 1.48, 34.89], [-2.45, 4.21, 34.88], [-3.34, 0.35, 34.87], [-13.74, 4.21, 34.86], [-12.84, 0.33, 34.88], [-4.62, 2.61, 33.59], [-1.19, 1.96, 33.58], [-4.62, 5.18, 32.61], [-1.16, 5.84, 32.61], [-1.13, 1.46, 31.44], [-4.62, 3.09, 31.47], [-4.62, 6.4, 31.4], [-1.12, 4.73, 31.3], [-12.84, 0.94, 31.41], [-13.75, 3.52, 31.35], [-3.34, 1.01, 31.44], [-2.48, 3.68, 31.27], [-0.95, 5.81, 29.99], [-11.55, 5.23, 30.16]], "relaxed_positions_A": [[-6.93, 3.73, 8.07], [-9.23, 5.1, 7.26], [-9.22, 6.47, 9.76], [-6.92, 1.58, 9.85], [-6.92, 3.26, 12.13], [-9.23, 4.9, 12.13], [-9.23, 0.0, 14.43], [-6.92, 1.63, 14.43], [-6.92, 3.26, 16.74], [-9.23, 4.9, 16.74], [-9.23, 0.0, 19.05], [-6.92, 1.63, 19.05], [-6.92, 3.26, 21.36], [-9.23, 4.9, 21.36], [-9.23, 0.0, 23.66], [-6.92, 1.63, 23.66], [-6.94, 3.26, 25.96], [-9.25, 4.86, 25.96], [-9.15, 0.19, 28.06], [-6.85, 1.84, 28.35], [-2.31, 3.73, 8.07], [-4.62, 5.1, 7.26], [-4.61, 6.47, 9.76], [-2.3, 1.58, 9.85], [-2.31, 3.26, 12.13], [-4.62, 4.9, 12.13], [-4.62, 0.0, 14.43], [-2.31, 1.63, 14.43], [-2.31, 3.26, 16.74], [-4.62, 4.9, 16.74], [-4.62, 0.0, 19.05], [-2.31, 1.63, 19.05], [-2.31, 3.26, 21.36], [-4.62, 4.9, 21.36], [-4.62, 0.0, 23.66], [-2.31, 1.63, 23.66], [-2.3, 3.26, 25.96], [-4.62, 4.85, 25.91], [-4.62, 0.13, 28.03], [-2.39, 1.84, 28.35], [-11.54, 3.73, 8.07], [-13.85, 5.1, 7.26], [-13.84, 6.47, 9.76], [-11.53, 1.58, 9.85], [-11.54, 3.26, 12.13], [0.0, 4.9, 12.13], [0.0, 0.0, 14.43], [-11.54, 1.63, 14.43], [-11.54, 3.26, 16.74], [0.0, 4.9, 16.74], [0.0, 0.0, 19.05], [-11.54, 1.63, 19.05], [-11.54, 3.26, 21.36], [0.0, 4.9, 21.36], [0.0, 0.0, 23.66], [-11.54, 1.63, 23.66], [-11.54, 3.2, 26.02], [-13.84, 4.86, 25.96], [-0.1, 0.19, 28.06], [-11.54, 1.72, 28.39], [-8.09, 1.94, 50.4], [-11.54, 2.6, 50.4], [-11.55, 4.67, 49.08], [-8.08, 6.39, 49.08], [-8.08, 3.08, 49.22], [-11.55, 1.46, 49.21], [-9.36, 4.25, 49.28], [-10.26, 0.28, 49.27], [-6.8, 4.26, 49.3], [-5.9, 0.28, 49.29], [-11.55, 2.56, 47.85], [-8.07, 1.99, 47.85], [-11.55, 5.22, 46.93], [-8.08, 5.85, 46.93], [-8.09, 1.49, 45.64], [-11.55, 3.05, 45.64], [-11.54, 6.33, 45.63], [-8.09, 4.74, 45.63], [-5.91, 0.92, 45.6], [-6.8, 3.62, 45.61], [-10.26, 0.94, 45.63], [-9.37, 3.61, 45.63], [-8.12, 5.84, 44.33], [-4.59, 5.23, 44.33], [-8.06, 1.97, 43.39], [-11.57, 2.57, 43.39], [-11.55, 4.75, 42.07], [-8.08, 6.32, 42.07], [-8.08, 3.06, 42.07], [-11.55, 1.48, 42.07], [-9.38, 4.18, 42.07], [-10.25, 0.36, 42.07], [-6.81, 4.22, 42.07], [-5.9, 0.32, 42.08], [-11.58, 2.57, 40.76], [-8.05, 1.97, 40.76], [-11.53, 5.24, 39.81], [-8.11, 5.84, 39.81], [-8.09, 1.48, 38.5], [-11.54, 3.06, 38.5], [-11.54, 6.33, 38.5], [-8.09, 4.74, 38.5], [-5.92, 0.92, 38.49], [-6.79, 3.63, 38.5], [-10.28, 0.96, 38.5], [-9.36, 3.58, 38.5], [-8.12, 5.84, 37.19], [-4.59, 5.23, 37.18], [-8.06, 1.97, 36.24], [-11.57, 2.57, 36.24], [-11.55, 4.73, 34.94], [-8.09, 6.31, 34.91], [-8.07, 3.06, 34.93], [-11.55, 1.47, 34.94], [-9.36, 4.18, 34.93], [-10.26, 0.35, 34.95], [-6.8, 4.2, 34.93], [-5.9, 0.36, 34.91], [-11.55, 2.56, 33.63], [-8.06, 1.96, 33.62], [-11.54, 5.18, 32.72], [-8.1, 5.85, 32.64], [-8.1, 1.49, 31.41], [-11.55, 3.07, 31.4], [-11.55, 6.31, 31.42], [-8.12, 4.76, 31.31], [-5.9, 0.98, 31.48], [-6.78, 3.7, 31.33], [-10.25, 0.93, 31.43], [-9.34, 3.55, 31.34], [-8.25, 5.85, 30.01], [-4.62, 5.48, 29.98], [-1.17, 1.94, 50.4], [-4.62, 2.6, 50.4], [-4.62, 4.67, 49.08], [-1.16, 6.39, 49.08], [-1.16, 3.08, 49.22], [-4.62, 1.46, 49.21], [-2.44, 4.25, 49.28], [-3.34, 0.28, 49.27], [-13.73, 4.26, 49.3], [-12.83, 0.28, 49.29], [-4.63, 2.56, 47.85], [-1.15, 1.99, 47.85], [-4.63, 5.22, 46.93], [-1.16, 5.85, 46.93], [-1.16, 1.49, 45.64], [-4.62, 3.05, 45.64], [-4.62, 6.33, 45.63], [-1.17, 4.74, 45.63], [-12.83, 0.92, 45.6], [-13.72, 3.62, 45.61], [-3.34, 0.94, 45.63], [-2.45, 3.61, 45.63], [-1.19, 5.84, 44.33], [-11.52, 5.23, 44.33], [-1.14, 1.97, 43.39], [-4.64, 2.57, 43.39], [-4.63, 4.75, 42.07], [-1.16, 6.32, 42.07], [-1.16, 3.06, 42.07], [-4.63, 1.48, 42.07], [-2.46, 4.18, 42.07], [-3.33, 0.36, 42.07], [-13.74, 4.22, 42.07], [-12.82, 0.32, 42.08], [-4.65, 2.57, 40.76], [-1.13, 1.97, 40.76], [-4.6, 5.24, 39.81], [-1.18, 5.84, 39.81], [-1.17, 1.48, 38.5], [-4.62, 3.06, 38.5], [-4.62, 6.33, 38.5], [-1.17, 4.74, 38.5], [-12.84, 0.92, 38.49], [-13.71, 3.63, 38.5], [-3.35, 0.96, 38.5], [-2.43, 3.58, 38.5], [-1.19, 5.84, 37.19], [-11.52, 5.23, 37.18], [-1.14, 1.97, 36.24], [-4.64, 2.57, 36.24], [-4.62, 4.76, 34.93], [-1.16, 6.31, 34.91], [-1.17, 3.06, 34.93], [-4.63, 1.49, 34.92], [-2.45, 4.19, 34.94], [-3.34, 0.37, 34.92], [-13.74, 4.19, 34.92], [-12.83, 0.34, 34.94], [-4.62, 2.6, 33.62], [-1.19, 1.96, 33.62], [-4.62, 5.17, 32.65], [-1.15, 5.85, 32.64], [-1.15, 1.49, 31.41], [-4.62, 3.08, 31.41], [-4.62, 6.37, 31.42], [-1.12, 4.76, 31.31], [-12.84, 0.93, 31.44], [-13.75, 3.55, 31.34], [-3.35, 0.98, 31.48], [-2.47, 3.7, 31.32], [-0.99, 5.85, 30.01], [-11.55, 5.24, 30.15]], "largest_force_eV_per_A": 0.039}, "notes_on_the_results": {"warnings": ["r²SCAN inverts InSb's bands, at least with spin–orbit coupling, so its shifts are those of its p and s levels at Γ, which were told apart once beforehand. Its edges are less sure for that."]}, "run_times": ["structure search with the learned potential PET-MAD and D3 (204 atoms): 484 s on 16 vCPUs (AMD EPYC).", "r²SCAN+rVV10 potentials and edges of a bulk crystal in our DFT code (2 atoms): 5 s on 16 vCPUs (AMD EPYC).", "HSE06 band edges of a bulk crystal in our DFT code (2 atoms): 6 s on 16 vCPUs (AMD EPYC).", "r²SCAN+rVV10 potentials and edges of a bulk crystal in our DFT code (12 atoms): 6 s on 16 vCPUs (AMD EPYC).", "HSE06 band edges of a bulk crystal in our DFT code (12 atoms): 31 s on 16 vCPUs (AMD EPYC).", "r²SCAN+rVV10 relaxation of a slab in our DFT code (204 atoms): 2,322 s on 60 vCPUs (AMD EPYC).", "r²SCAN+rVV10 single point of a slab in our DFT code (204 atoms): 503 s on 60 vCPUs (AMD EPYC).", "r²SCAN+rVV10 relaxation of a slab in our DFT code (60 atoms): 81 s on 16 vCPUs (AMD EPYC).", "r²SCAN+rVV10 single point of a slab in our DFT code (60 atoms): 39 s on 16 vCPUs (AMD EPYC).", "r²SCAN+rVV10 relaxation of a slab in our DFT code (144 atoms): 1,100 s on 16 vCPUs (AMD EPYC).", "r²SCAN+rVV10 single point of a slab in our DFT code (144 atoms): 498 s on 16 vCPUs (Intel Xeon)."]}